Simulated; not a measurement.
{"material": "P6₃/mmc C(0001) on Ibam SiS₂(100)", "family": "metals on semiconductors and insulators", "design": {"substrate": "SiS2", "film": "C P6_3/mmc", "fit": 1}, "method": "One abrupt interface between two stoichiometric slabs in vacuum, at 0 K, with the film strained to the substrate. Indices are on the axes of each space group's standard setting. Each crystal was relaxed beforehand in r²SCAN+rVV10 in VASP. The learned potential PET-MAD ranked its faces and endings, and with D3 chose the arrangement, and but for magnetic metals and some other magnets set the film's thinning and inner displacements and each slab's far face, which DFT holds as they are. r²SCAN+rVV10 in our DFT code (PAW, 480 eV, dipole correction) relaxed up to 6 Å on each side of the interface, and the same atoms of each slab alone, for up to three pairs of endings. The values are those of the pair with the highest work of separation less the cost of its two cuts, which is the potential's less what the bare slabs gain in DFT. Band edges are those of the unstrained bulk crystals in HSE06, plus any spin–orbit shift from r²SCAN in VASP, lined up by the atoms' potentials in each slab's middle, and followed to the interface along any field there.", "check_against_measurements": {"summary": "The barriers were compared with published measurements on 249 pairs, whatever face was measured and with a pair's two barriers related by its measured gap, and were 0.45 eV off for electrons and 0.53 for holes (root mean square), with the largest misses on wide gaps. Their differences between two substrates under one metal beat predicting none, though for electrons only narrowly without the gaps of over 5 eV, but those between two metals on one substrate didn't: they were 0.44 eV off against 0.38, though 70% of those measured at 0.2 eV or more had the right sign. The works were compared with those of 62 pairs, mostly from liquid drops on ceramics or glass and then raised by 28% (the median by which the solid metals' calculated surface energies exceed their liquids' measured surface tensions), and were 0.76 J/m² too high on average, most of all on nitrides, SiC and diamond, and their differences were worse than predicting none (1.04 against 0.54 J/m²). The dipole is unchecked. Where two metals' barriers were calculated to differ by 0.65 eV or more, the measured difference was typically a third of that, so a ranking of metals is the calculation's, and may not hold in real contacts. The 25 electron barriers that were calculated at 0.6 eV or less, with 1.5 eV or more for holes, were 0.5 eV too low on average. About a fifth of the library was added after this comparison: most of its magnets, ordered alloys and semimetals, every crystal of over 24 atoms, and those with Pr, Nd or a noble gas. Eleven electron barriers with those metals, seven of them Cr's, were then 0.77 eV off, or 0.43 without Cr on BN, which was 2.2 eV too low. Three more were stopped unfinished.", "properties": {"electron barrier": {"bar": "missed, with an error in a change of substrate of 0.63 eV, against a bar of 0.40 and 1.31 for predicting no change", "least_change_taken_as_resolved": "0.65 eV"}, "hole barrier": {"bar": "missed, with an error in a change of substrate of 0.80 eV, against a bar of 0.40 and 1.71 for predicting no change", "least_change_taken_as_resolved": "0.8 eV"}}, "failed": {"a barrier's change between two metals on one substrate": "an error of 0.44 eV, against a bar of 0.40 and 0.38 for predicting no change", "work of separation": "an error in a change of 1.04 J/m², against a bar of 0.45 and 0.54 for predicting no change"}}, "known_limit": "Against measurements of liquid metals on crystals with a gap, this method's works of separation did worse than predicting no change. They are those of ideal, clean faces, and can be many times the measured ones, above all on diamond, SiC and nitrides. Our DFT code often warns that a k-mesh, which is shifted off Γ, lacks the crystal's symmetry. For 107 bulk crystals with that warning, the HSE06 gaps were within 0.1 eV of VASP's. Its effect on the slabs is untested.", "warnings": ["Nothing tests how far the two crystals would react in time, or whether this interface could be grown. Other faces, endings or oxygen contents can give very different values."], "caution": "Some of these results are doubtful; see the notes after them.", "substrate": {"formula": "SiS2", "space_group": "Ibam", "lattice_lengths_A": [5.58, 9.494, 5.525], "face": "(100)", "cells_in_the_ending": 1, "outer_planes_before_relaxing": "S₂, Si₂ at 1.2 Å, S₂ at 2.3 Å, S₂ at 2.8 Å", "on_the_relaxed_bare_face": "each element's outermost atom lies at a depth of 0.0 Å for S and 1.2 Å for Si", "hse06_gap_eV": 3.88, "r2scan_rvv10_gap_without_spin_orbit_coupling_eV": 3.13, "spin_orbit_coupling_included": false, "bare_ionisation_energy_eV": 6.87, "bare_electron_affinity_eV": 3.0}, "film": {"formula": "C", "space_group": "P6_3/mmc", "lattice_lengths_A": [2.456, 2.456, 6.64], "face": "(0001)", "cells_in_the_ending": 1, "outer_planes_before_relaxing": "C₂, C₂ at 3.3 Å", "note": "The lattice lengths are the unstrained crystal's, and the bare levels the strained film's.", "bare_work_function_eV": 4.1}, "fit": "21 cells of C(0001) on 2 of SiS₂(100), with [1-320] along [01-1], in 104.9 Å² and 252 atoms; the film is strained by −1.8% and −2.6% in the plane and −0.1% along its normal", "values": {"electron_barrier_eV": 1.2, "hole_barrier_eV": 2.68, "work_of_separation_J_per_m2": 0.16, "shortest_distance_across_A": 3.35, "interface_dipole_eV": -0.1}, "standard_errors": {"electron_barrier_eV": 0.16, "hole_barrier_eV": 0.16, "interface_dipole_eV": 0.16}, "definitions": {"electron_barrier_eV": "The substrate's conduction edge less the Fermi level.", "hole_barrier_eV": "The Fermi level less the substrate's valence edge.", "work_of_separation_J_per_m2": "The energy to part the interface into two relaxed slabs, with the film still strained.", "shortest_distance_across_A": "The shortest distance between an atom of the substrate and one of the film.", "interface_dipole_eV": "How far joining raises the film's levels against the substrate's, from where a common vacuum level puts them.", "standard_errors": "Rough allowances for tied endings, a field in a slab, charge in r²SCAN's bands or a semimetal's gap on the k-mesh. They aren't statistical, and leave out the method's own error."}, "search": ["the learned potential PET-MAD, with D3's dispersion, relaxed 32 placings, and has a work of separation of 0.16 J/m² for this one", "SiS₂ ends, before relaxing and in one cell of its face, in S₂, Si₂ at 1.2 Å, S₂ at 2.3 Å, S₂ at 2.8 Å", "C ends, before relaxing and in one cell of its face, in C₂, C₂ at 3.3 Å"], "other_endings": [], "bonding": "shortest distance across 3.35 Å (C–S, the film's atom first); contacts within 1.17 times their covalent radii and 0.7 Å of both atoms' shortest: none", "structure": {"cell_A": [[5.525, 9.494, 0.0], [-5.525, 9.494, 0.0], [0.0, 0.0, 46.08]], "symbols": "S S Si Si S S S S Si Si S S S S Si Si S S S S Si Si S S S S Si Si S S S S Si Si S S S S Si Si S S S S Si Si S S S S Si Si S S S S Si Si S S S S Si Si S S S S Si Si S S S S Si Si S S S S Si Si S S C C C C C C C C C C C C C C C C C C C C C C C C C C C C C C C C C C C C C C C C C C C C C C C C C C C C C C C C C C C C C C C C C C C C C C C C C C C C C C C C C C C C C C C C C C C C C C C C C C C C C C C C C C C C C C C C C C C C C C C C C C C C C C C C C C C C C C C C C C C C C C C C C C C C C C C C C C C C C C C C C C C C C C C C", "substrate_atoms": 84, "positions_from_the_learned_potential_A": [[2.78, 8.35, 6.58], [0.02, 1.13, 6.59], [-4.13, 9.48, 7.75], [-1.36, 9.48, 7.75], [-2.74, 10.62, 8.9], [0.02, 8.33, 8.9], [0.01, 3.62, 9.45], [2.77, 5.87, 9.45], [-1.37, 14.24, 10.62], [1.39, 4.74, 10.62], [0.01, 5.87, 11.79], [-2.75, 13.1, 11.78], [2.76, 8.37, 12.25], [-0.0, 1.13, 12.25], [-4.14, 9.49, 13.42], [-1.38, 9.49, 13.42], [-2.76, 10.62, 14.59], [-0.0, 8.37, 14.59], [-0.0, 3.62, 15.04], [2.76, 5.88, 15.04], [-1.38, 14.24, 16.21], [1.38, 4.75, 16.21], [-0.0, 5.88, 17.38], [-2.76, 13.11, 17.38], [2.76, 8.37, 17.83], [-0.0, 1.13, 17.83], [-4.14, 9.49, 19.0], [-1.38, 9.49, 19.0], [-2.76, 10.62, 20.17], [-0.0, 8.37, 20.17], [-0.04, 3.6, 20.62], [2.72, 5.86, 20.62], [-1.42, 14.22, 21.78], [1.33, 4.73, 21.78], [-0.05, 5.85, 22.96], [-2.81, 13.11, 22.96], [2.69, 8.34, 23.44], [-0.07, 1.16, 23.48], [-4.23, 9.47, 24.6], [-1.46, 9.47, 24.6], [-2.84, 10.59, 25.78], [-0.09, 17.82, 25.75], [-2.75, 8.35, 6.58], [0.02, 10.62, 6.59], [1.4, 9.48, 7.75], [4.16, 9.48, 7.75], [2.78, 10.62, 8.9], [0.02, 17.82, 8.9], [0.01, 13.12, 9.45], [-2.75, 5.87, 9.45], [-1.37, 4.74, 10.62], [1.39, 14.24, 10.62], [0.01, 15.36, 11.79], [2.77, 13.1, 11.78], [-2.76, 8.37, 12.25], [-0.0, 10.62, 12.25], [1.38, 9.49, 13.42], [4.14, 9.49, 13.42], [2.76, 10.62, 14.59], [-0.0, 17.86, 14.59], [-0.0, 13.11, 15.04], [-2.76, 5.88, 15.04], [-1.38, 4.75, 16.21], [1.38, 14.24, 16.21], [-0.0, 15.37, 17.38], [2.76, 13.11, 17.38], [-2.76, 8.37, 17.83], [-0.0, 10.62, 17.83], [1.38, 9.49, 19.0], [4.14, 9.49, 19.0], [2.76, 10.62, 20.17], [-0.0, 17.86, 20.17], [-0.04, 13.09, 20.62], [-2.81, 5.86, 20.62], [-1.43, 4.73, 21.78], [1.33, 14.23, 21.78], [-0.05, 15.35, 22.96], [2.71, 13.11, 22.97], [-2.85, 8.32, 23.46], [-0.09, 10.64, 23.46], [1.3, 9.48, 24.59], [4.06, 9.49, 24.59], [2.67, 10.62, 25.76], [-0.07, 8.32, 25.74], [-2.9, 11.84, 39.5], [-2.63, 10.48, 39.5], [-2.88, 11.86, 35.97], [-3.94, 10.96, 35.97], [-2.9, 11.86, 32.51], [-2.63, 10.51, 32.56], [-2.93, 11.95, 29.0], [-3.99, 11.05, 29.1], [-1.32, 10.03, 39.5], [-1.06, 8.67, 39.5], [-1.3, 10.05, 35.97], [-2.36, 9.15, 35.97], [-1.32, 10.05, 32.56], [-1.05, 8.7, 32.55], [-1.36, 10.14, 29.15], [-2.41, 9.23, 29.15], [0.26, 8.22, 39.5], [0.52, 6.86, 39.5], [0.27, 8.25, 35.97], [-0.78, 7.34, 35.97], [0.26, 8.24, 32.53], [0.53, 6.89, 32.49], [0.23, 8.33, 29.13], [-0.83, 7.42, 29.04], [1.84, 6.41, 39.5], [2.1, 5.06, 39.5], [1.85, 6.44, 35.97], [0.8, 5.53, 35.97], [1.84, 6.44, 32.47], [2.1, 5.08, 32.45], [1.8, 6.53, 28.93], [0.75, 5.63, 28.86], [-3.69, 9.58, 39.5], [-3.42, 8.22, 39.5], [-3.67, 9.6, 35.97], [-4.73, 8.7, 35.97], [-3.69, 9.6, 32.56], [-3.42, 8.24, 32.53], [-3.72, 9.69, 29.16], [-4.77, 8.78, 29.14], [-2.11, 7.77, 39.5], [-1.85, 6.41, 39.5], [-2.09, 7.79, 35.97], [-3.15, 6.89, 35.97], [-2.11, 7.79, 32.52], [-1.84, 6.43, 32.47], [-2.14, 7.88, 29.07], [-3.19, 6.97, 28.96], [-0.53, 5.96, 39.5], [-0.27, 4.6, 39.5], [-0.52, 5.99, 35.97], [-1.57, 5.08, 35.97], [-0.53, 5.99, 32.46], [-0.27, 4.63, 32.45], [-0.57, 6.07, 28.89], [-1.62, 5.17, 28.83], [1.05, 4.15, 39.5], [1.31, 2.8, 39.5], [1.06, 4.18, 35.97], [0.01, 3.27, 35.97], [1.05, 4.18, 32.46], [1.31, 2.82, 32.5], [1.02, 4.27, 28.84], [-0.03, 3.36, 28.92], [1.05, 16.81, 39.5], [1.31, 15.45, 39.5], [1.06, 16.84, 35.97], [0.01, 15.93, 35.97], [1.05, 16.84, 32.5], [1.31, 15.48, 32.46], [1.02, 16.92, 29.01], [-0.04, 16.02, 28.9], [-2.9, 5.51, 39.5], [2.89, 13.65, 39.5], [-2.88, 5.53, 35.97], [1.59, 14.12, 35.97], [-2.9, 5.53, 32.45], [2.89, 13.67, 32.46], [-2.93, 5.62, 28.84], [1.55, 14.2, 28.8], [-1.32, 3.7, 39.5], [-1.06, 2.34, 39.5], [-1.3, 3.72, 35.97], [3.17, 12.32, 35.97], [-1.32, 3.73, 32.47], [-1.06, 2.37, 32.52], [-1.36, 3.8, 28.86], [3.12, 12.39, 28.96], [0.26, 1.89, 39.5], [-5.0, 10.03, 39.5], [0.27, 1.92, 35.97], [4.75, 10.51, 35.97], [0.26, 1.92, 32.53], [-5.0, 10.06, 32.56], [0.22, 2.0, 29.06], [4.7, 10.59, 29.15], [0.26, 14.55, 39.5], [0.52, 13.19, 39.5], [0.27, 14.57, 35.97], [-0.78, 13.67, 35.97], [0.26, 14.57, 32.44], [0.52, 13.21, 32.46], [0.23, 14.66, 28.8], [-0.83, 13.76, 28.81], [1.84, 12.74, 39.5], [2.1, 11.38, 39.5], [1.85, 12.77, 35.97], [0.8, 11.86, 35.97], [1.84, 12.77, 32.48], [2.1, 11.41, 32.54], [1.8, 12.84, 28.89], [0.75, 11.95, 28.98], [3.41, 10.93, 39.5], [3.68, 9.58, 39.5], [3.43, 10.96, 35.97], [2.38, 10.06, 35.97], [3.41, 10.96, 32.55], [3.68, 9.6, 32.57], [3.38, 11.04, 29.11], [2.32, 10.15, 29.17], [4.99, 9.13, 39.5], [-0.27, 17.26, 39.5], [5.01, 9.15, 35.97], [3.96, 8.25, 35.97], [5.0, 9.15, 32.56], [-0.27, 17.29, 32.52], [4.96, 9.23, 29.17], [3.91, 8.33, 29.11], [-0.53, 12.29, 39.5], [-0.27, 10.93, 39.5], [-0.52, 12.31, 35.97], [-1.57, 11.41, 35.97], [-0.53, 12.31, 32.49], [-0.26, 10.95, 32.54], [-0.57, 12.39, 28.92], [-1.62, 11.49, 29.04], [1.05, 10.48, 39.5], [1.31, 9.12, 39.5], [1.06, 10.51, 35.97], [0.01, 9.6, 35.97], [1.05, 10.5, 32.56], [1.32, 9.15, 32.56], [1.01, 10.59, 29.13], [-0.04, 9.69, 29.16], [2.63, 8.67, 39.5], [2.89, 7.32, 39.5], [2.64, 8.7, 35.97], [1.59, 7.8, 35.97], [2.63, 8.7, 32.55], [2.9, 7.34, 32.5], [2.6, 8.79, 29.15], [1.54, 7.89, 29.08], [-1.32, 16.36, 39.5], [-1.06, 15.0, 39.5], [-1.3, 16.38, 35.97], [3.17, 5.99, 35.97], [-1.31, 16.38, 32.48], [-1.05, 15.02, 32.45], [-1.35, 16.47, 28.96], [3.12, 6.08, 28.87], [-2.11, 14.1, 39.5], [-1.85, 12.74, 39.5], [-2.09, 14.12, 35.97], [-3.15, 13.22, 35.97], [-2.11, 14.12, 32.45], [-1.85, 12.76, 32.48], [-2.15, 14.21, 28.81], [-3.2, 13.3, 28.86]], "relaxed_positions_A": [[2.78, 8.35, 6.58], [0.02, 1.13, 6.59], [-4.13, 9.48, 7.75], [-1.36, 9.48, 7.75], [-2.74, 10.62, 8.9], [0.02, 8.33, 8.9], [0.01, 3.62, 9.45], [2.77, 5.87, 9.45], [-1.37, 14.24, 10.62], [1.39, 4.74, 10.62], [0.01, 5.87, 11.79], [-2.75, 13.1, 11.78], [2.76, 8.37, 12.25], [0.0, 1.13, 12.25], [-4.14, 9.49, 13.42], [-1.38, 9.49, 13.42], [-2.76, 10.62, 14.59], [0.0, 8.37, 14.59], [0.0, 3.62, 15.04], [2.76, 5.88, 15.04], [-1.38, 14.24, 16.21], [1.38, 4.75, 16.21], [0.0, 5.88, 17.38], [-2.76, 13.11, 17.38], [2.76, 8.37, 17.83], [0.0, 1.13, 17.83], [-4.14, 9.49, 19.0], [-1.38, 9.49, 19.0], [-2.76, 10.62, 20.17], [0.0, 8.37, 20.17], [-0.04, 3.61, 20.63], [2.73, 5.87, 20.63], [-1.41, 14.24, 21.8], [1.34, 4.75, 21.8], [-0.04, 5.87, 22.98], [-2.8, 13.12, 22.98], [2.7, 8.33, 23.5], [-0.05, 1.14, 23.52], [-4.2, 9.48, 24.67], [-1.44, 9.48, 24.66], [-2.82, 10.61, 25.83], [-0.06, 17.84, 25.82], [-2.75, 8.35, 6.58], [0.02, 10.62, 6.59], [1.4, 9.48, 7.75], [4.16, 9.48, 7.75], [2.78, 10.62, 8.9], [0.02, 17.82, 8.9], [0.01, 13.12, 9.45], [-2.75, 5.87, 9.45], [-1.37, 4.74, 10.62], [1.39, 14.24, 10.62], [0.01, 15.36, 11.79], [2.77, 13.1, 11.78], [-2.76, 8.37, 12.25], [0.0, 10.62, 12.25], [1.38, 9.49, 13.42], [4.14, 9.49, 13.42], [2.76, 10.62, 14.59], [0.0, 17.86, 14.59], [0.0, 13.11, 15.04], [-2.76, 5.88, 15.04], [-1.38, 4.75, 16.21], [1.38, 14.24, 16.21], [0.0, 15.37, 17.38], [2.76, 13.11, 17.38], [-2.76, 8.37, 17.83], [0.0, 10.62, 17.83], [1.38, 9.49, 19.0], [4.14, 9.49, 19.0], [2.76, 10.62, 20.17], [0.0, 17.86, 20.17], [-0.03, 13.11, 20.63], [-2.79, 5.87, 20.63], [-1.42, 4.74, 21.8], [1.35, 14.24, 21.8], [-0.03, 15.36, 22.98], [2.73, 13.12, 22.99], [-2.82, 8.33, 23.51], [-0.06, 10.64, 23.51], [1.33, 9.48, 24.66], [4.08, 9.48, 24.66], [2.7, 10.62, 25.82], [-0.05, 8.34, 25.81], [-2.95, 11.9, 39.25], [-2.69, 10.54, 39.25], [-2.93, 11.93, 35.73], [-3.99, 11.02, 35.73], [-2.9, 11.86, 32.41], [-2.64, 10.5, 32.46], [-2.93, 11.94, 29.02], [-3.98, 11.04, 29.1], [-1.37, 10.09, 39.25], [-1.11, 8.74, 39.25], [-1.36, 10.12, 35.73], [-2.41, 9.21, 35.73], [-1.32, 10.05, 32.47], [-1.06, 8.69, 32.46], [-1.35, 10.13, 29.15], [-2.41, 9.23, 29.16], [0.21, 8.28, 39.25], [0.47, 6.93, 39.25], [0.22, 8.31, 35.73], [-0.83, 7.41, 35.73], [0.26, 8.24, 32.45], [0.52, 6.89, 32.4], [0.22, 8.32, 29.15], [-0.83, 7.42, 29.08], [1.78, 6.48, 39.25], [2.05, 5.12, 39.25], [1.8, 6.5, 35.73], [0.75, 5.6, 35.73], [1.83, 6.44, 32.37], [2.1, 5.08, 32.34], [1.8, 6.52, 28.99], [0.75, 5.62, 28.93], [-3.74, 9.64, 39.25], [-3.48, 8.28, 39.25], [-3.72, 9.67, 35.73], [-4.78, 8.76, 35.73], [-3.69, 9.6, 32.47], [-3.42, 8.24, 32.44], [-3.72, 9.68, 29.15], [-4.77, 8.78, 29.14], [-2.16, 7.83, 39.25], [-1.9, 6.48, 39.25], [-2.15, 7.86, 35.73], [-3.2, 6.95, 35.73], [-2.11, 7.79, 32.43], [-1.85, 6.43, 32.37], [-2.14, 7.87, 29.1], [-3.19, 6.97, 29.01], [-0.58, 6.02, 39.25], [-0.32, 4.67, 39.25], [-0.57, 6.05, 35.73], [-1.62, 5.15, 35.73], [-0.53, 5.98, 32.36], [-0.27, 4.63, 32.34], [-0.56, 6.07, 28.96], [-1.61, 5.16, 28.92], [1.0, 4.22, 39.25], [1.26, 2.86, 39.25], [1.01, 4.24, 35.73], [-0.04, 3.34, 35.73], [1.05, 4.17, 32.35], [1.31, 2.82, 32.39], [1.01, 4.26, 28.91], [-0.04, 3.35, 28.96], [1.0, 16.87, 39.25], [1.26, 15.52, 39.25], [1.01, 16.9, 35.73], [-0.04, 16.0, 35.73], [1.05, 16.83, 32.4], [1.31, 15.48, 32.35], [1.02, 16.91, 29.05], [-0.04, 16.01, 28.97], [-2.95, 5.57, 39.25], [2.84, 13.71, 39.25], [-2.93, 5.6, 35.73], [1.54, 14.19, 35.73], [-2.9, 5.53, 32.34], [2.89, 13.67, 32.35], [-2.93, 5.61, 28.93], [1.54, 14.2, 28.9], [-1.37, 3.76, 39.25], [-1.11, 2.41, 39.25], [-1.36, 3.79, 35.73], [3.11, 12.38, 35.73], [-1.32, 3.72, 32.36], [-1.06, 2.37, 32.41], [-1.35, 3.8, 28.94], [3.12, 12.4, 29.01], [0.21, 1.96, 39.25], [-5.05, 10.09, 39.25], [0.22, 1.98, 35.73], [4.69, 10.57, 35.73], [0.26, 1.91, 32.43], [-5.0, 10.05, 32.47], [0.23, 1.99, 29.07], [4.7, 10.59, 29.14], [0.21, 14.61, 39.25], [0.47, 13.26, 39.25], [0.22, 14.64, 35.73], [-0.83, 13.74, 35.73], [0.26, 14.57, 32.33], [0.52, 13.21, 32.35], [0.23, 14.66, 28.9], [-0.83, 13.75, 28.9], [1.78, 12.81, 39.25], [2.05, 11.45, 39.25], [1.8, 12.83, 35.73], [0.75, 11.93, 35.73], [1.84, 12.76, 32.37], [2.1, 11.41, 32.43], [1.8, 12.84, 28.96], [0.75, 11.94, 29.03], [3.36, 11.0, 39.25], [3.63, 9.64, 39.25], [3.38, 11.02, 35.73], [2.33, 10.12, 35.73], [3.41, 10.96, 32.45], [3.68, 9.6, 32.47], [3.38, 11.04, 29.12], [2.33, 10.14, 29.17], [4.94, 9.19, 39.25], [-0.32, 17.33, 39.25], [4.96, 9.21, 35.73], [3.9, 8.31, 35.73], [4.99, 9.15, 32.47], [-0.27, 17.28, 32.43], [4.96, 9.23, 29.16], [3.91, 8.33, 29.12], [-0.58, 12.35, 39.25], [-0.32, 11.0, 39.25], [-0.57, 12.38, 35.73], [-1.62, 11.47, 35.73], [-0.53, 12.31, 32.39], [-0.27, 10.96, 32.45], [-0.57, 12.39, 28.98], [-1.62, 11.49, 29.06], [1.0, 10.55, 39.25], [1.26, 9.19, 39.25], [1.01, 10.57, 35.73], [-0.04, 9.67, 35.73], [1.04, 10.5, 32.46], [1.31, 9.14, 32.47], [1.01, 10.59, 29.14], [-0.04, 9.68, 29.17], [2.57, 8.74, 39.25], [2.84, 7.38, 39.25], [2.59, 8.76, 35.73], [1.54, 7.86, 35.73], [2.63, 8.69, 32.46], [2.89, 7.34, 32.41], [2.59, 8.78, 29.16], [1.54, 7.88, 29.11], [-1.37, 16.42, 39.25], [-1.11, 15.06, 39.25], [-1.36, 16.45, 35.73], [3.11, 6.05, 35.73], [-1.32, 16.38, 32.39], [-1.06, 15.02, 32.34], [-1.35, 16.46, 29.01], [3.12, 6.07, 28.94], [-2.16, 14.16, 39.25], [-1.9, 12.8, 39.25], [-2.15, 14.19, 35.73], [-3.2, 13.28, 35.73], [-2.11, 14.12, 32.33], [-1.85, 12.76, 32.37], [-2.14, 14.2, 28.9], [-3.19, 13.3, 28.93]], "largest_force_eV_per_A": 0.154}, "notes_on_the_results": {"warnings": ["C has few states at its Fermi level, which its faces, strain or doping can therefore move, and it's calculated without spin–orbit coupling. On this k-mesh its slab shows a gap of 0.32 eV, within which that level is unsure, and the standard errors allow half of it."]}, "run_times": ["structure search with the learned potential PET-MAD and D3 (252 atoms): 1,250 s on 16 vCPUs (AMD EPYC).", "r²SCAN+rVV10 potentials and edges of a bulk crystal in our DFT code (6 atoms): 4 s on 16 vCPUs (AMD EPYC).", "HSE06 band edges of a bulk crystal in our DFT code (6 atoms): 7 s on 16 vCPUs (AMD EPYC).", "r²SCAN+rVV10 relaxation of a slab in our DFT code, 4 runs (84 to 252 atoms): 58 to 1,352 s each on 16 vCPUs (AMD EPYC).", "r²SCAN+rVV10 single point of a slab in our DFT code (252 atoms): 649 s on 60 vCPUs (Intel Xeon).", "r²SCAN+rVV10 single point of a slab in our DFT code, 2 runs (84 to 168 atoms): 199 to 222 s each on 16 vCPUs (AMD EPYC)."]}